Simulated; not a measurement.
{"material": "I4/mmm Ba₄Sb₂O(001) on C2/m AlNbO₄(20-1)", "family": "junctions of semiconductors and insulators", "design": {"substrate": "AlNbO4", "film": "Ba4Sb2O", "fit": 1}, "method": "One abrupt interface between two stoichiometric slabs in vacuum, at 0 K, with the film strained to the substrate. Indices are on the axes of each space group's standard setting. Each crystal was relaxed beforehand in r²SCAN+rVV10 in VASP. The learned potential PET-MAD ranked its faces and endings, and with D3 chose the arrangement, and but for magnetic metals and some other magnets set the film's thinning and inner displacements and each slab's far face, which DFT holds as they are. r²SCAN+rVV10 in our DFT code (PAW, 480 eV, dipole correction) relaxed up to 6 Å on each side of the interface, and the same atoms of each slab alone, for up to three pairs of endings. The values are those of the pair with the highest work of separation less the cost of its two cuts, which is the potential's less what the bare slabs gain in DFT. Band edges are those of the unstrained bulk crystals in HSE06, plus any spin–orbit shift from r²SCAN in VASP, lined up by the atoms' potentials in each slab's middle, and followed to the interface along any field there.", "check_against_measurements": {"summary": "The valence offsets were compared with published measurements on 103 pairs, whatever face was measured, and the conduction offsets on 40, many of them derived from measured gaps. They were 0.91 and 0.93 eV off (root mean square). Half of the valence offsets were within 0.38 eV, but 19 missed by over 1 eV, and the worst by 3.9 eV. Sorted afterwards, those with a face that is said to be made neutral by a partly filled plane, or with a warning of a field, did no better than predicting no change, and those with a gap of over 6 eV were about 1.2 eV off. The work and the dipole are unchecked. About a fifth of the library was added after this comparison: most of its magnets, ordered alloys and semimetals, every crystal of over 24 atoms, and those with Pr, Nd or a noble gas.", "properties": {"valence offset": {"bar": "missed, with a mean error in a change of 0.92 eV, against a bar of 0.35 and 1.76 for predicting no change", "least_change_taken_as_resolved": "0.95 eV"}, "conduction offset": {"bar": "missed, with a mean error in a change of 0.70 eV, against a bar of 0.35 and 1.42 for predicting no change", "least_change_taken_as_resolved": "0.95 eV"}}}, "known_limit": "Our DFT code often warns that a k-mesh, which is shifted off Γ, lacks the crystal's symmetry. For 107 bulk crystals with that warning, the HSE06 gaps were within 0.1 eV of VASP's. Its effect on the slabs is untested.", "warnings": ["Nothing tests how far the two crystals would react in time, or whether this interface could be grown. Other faces, endings or oxygen contents can give very different values."], "caution": "Some of these results are doubtful; see the notes after them.", "substrate": {"formula": "AlNbO4", "space_group": "C2/m", "lattice_lengths_A": [12.107, 3.755, 6.469], "face": "(20-1)", "cells_in_the_ending": 1, "outer_planes_before_relaxing": "O, Nb at 0.6 Å, O₂ at 1.7 Å, AlO at 2.4 Å (the cut goes through a plane of Nb₂O, and leaves it partly filled, with Nb)", "on_the_relaxed_bare_face": "each element's outermost atom lies at a depth of 0.0 Å for O, 0.7 Å for Nb and 2.8 Å for Al", "hse06_gap_eV": 5.12, "r2scan_rvv10_gap_without_spin_orbit_coupling_eV": 4.04, "spin_orbit_coupling_included": true, "bare_ionisation_energy_eV": 7.08, "bare_electron_affinity_eV": 1.97}, "film": {"formula": "Ba4Sb2O", "space_group": "I4/mmm", "lattice_lengths_A": [5.251, 5.251, 18.231], "face": "(001)", "cells_in_the_ending": 1, "outer_planes_before_relaxing": "Ba, Sb at 0.6 Å", "on_the_relaxed_bare_face": "each element's outermost atom lies at a depth of 0.0 Å for Ba, 0.5 Å for Sb and 2.6 Å for O", "note": "The lattice lengths are the unstrained crystal's, and the bare levels the strained film's.", "hse06_gap_eV": 0.96, "r2scan_rvv10_gap_without_spin_orbit_coupling_eV": 0.91, "spin_orbit_coupling_included": true, "bare_ionisation_energy_eV": 3.5, "bare_electron_affinity_eV": 2.54}, "fit": "4 cells of Ba₄Sb₂O(001) on 4 of AlNbO₄(20-1), with [1-10] along [010], in 110.9 Å² and 276 atoms; the film is strained by +1.1% and −0.6% in the plane and +0.0% along its normal", "values": {"valence_offset_eV": 4.57, "conduction_offset_eV": 0.41, "work_of_separation_J_per_m2": 0.73, "shortest_distance_across_A": 2.55, "interface_dipole_eV": 0.98, "alignment": "staggered (type II), with the lower conduction edge in AlNbO₄ and the higher valence edge in Ba₄Sb₂O"}, "standard_errors": {}, "definitions": {"valence_offset_eV": "The film's valence edge less the substrate's.", "conduction_offset_eV": "The film's conduction edge less the substrate's.", "work_of_separation_J_per_m2": "The energy to part the interface into two relaxed slabs, with the film still strained.", "shortest_distance_across_A": "The shortest distance between an atom of the substrate and one of the film.", "interface_dipole_eV": "How far joining raises the film's levels against the substrate's, from where a common vacuum level puts them."}, "search": ["the learned potential PET-MAD, with D3's dispersion, relaxed 32 placings, and has a work of separation of 0.78 J/m² for this one", "AlNbO₄ ends, before relaxing and in one cell of its face, in O, Nb at 0.6 Å, O₂ at 1.7 Å, AlO at 2.4 Å (the cut goes through a plane of Nb₂O, and leaves it partly filled, with Nb)", "Ba₄Sb₂O ends, before relaxing and in one cell of its face, in Ba, Sb at 0.6 Å"], "other_endings": [], "bonding": "shortest distance across 2.55 Å (Ba–O, the film's atom first); contacts within 1.17 times their covalent radii and 0.7 Å of both atoms' shortest: Ba–O 11.7 per nm² at 2.55–3.04 Å, Sb–Nb 3.6 per nm² at 2.94–3.13 Å, Ba–Nb 0.9 per nm² at 3.41 Å", "structure": {"cell_A": [[-7.51, 0.0, 0.0], [0.0, -14.767, 0.0], [0.0, 0.0, 60.48]], "symbols": "O Nb O O O Al Al O O O O Nb Nb O O O O Al Al O O O O Nb Nb O O O O Al Al O O O O Nb Nb O O O O Al Al O O O Nb O O Nb O O O Al Al O O O O Nb Nb O O O O Al Al O O O O Nb Nb O O O O Al Al O O O O Nb Nb O O O O Al Al O O O Nb O O Nb O O O Al Al O O O O Nb Nb O O O O Al Al O O O O Nb Nb O O O O Al Al O O O O Nb Nb O O O O Al Al O O O Nb O O Nb O O O Al Al O O O O Nb Nb O O O O Al Al O O O O Nb Nb O O O O Al Al O O O O Nb Nb O O O O Al Al O O O Nb O Ba Sb Ba Ba O Sb Ba Ba Sb Ba Ba O Sb Ba Ba Sb Ba Ba O Sb Ba Ba Sb Ba Ba O Sb Ba Ba Sb Ba Ba O Sb Ba Ba Sb Ba Ba O Sb Ba Ba Sb Ba Ba O Sb Ba Ba Sb Ba Ba O Sb Ba Ba Sb Ba Ba O Sb Ba Ba Sb Ba Ba O Sb Ba Ba Sb Ba Ba O Sb Ba Ba Sb Ba Ba O Sb Ba", "substrate_atoms": 192, "positions_from_the_learned_potential_A": [[-1.88, -2.27, 6.72], [-3.75, -2.35, 7.44], [-3.75, -3.89, 8.33], [-3.76, -1.01, 8.6], [-1.88, -5.72, 9.27], [-3.76, -5.31, 9.49], [-1.88, -7.33, 10.17], [-3.75, -7.01, 10.37], [-3.76, -4.44, 11.07], [-3.76, -1.55, 11.12], [-1.88, -6.41, 11.96], [-3.75, -2.96, 12.21], [-3.76, -6.31, 12.51], [-1.88, -2.88, 12.78], [-1.88, -0.34, 13.6], [-3.75, -4.83, 13.63], [-3.75, -2.32, 14.31], [-1.88, -1.95, 14.48], [-3.75, -4.02, 15.29], [-1.88, -3.65, 15.47], [-1.88, -1.15, 16.14], [-3.75, -5.63, 16.17], [-3.75, -3.09, 17.0], [-3.75, -7.04, 17.27], [-1.88, -2.98, 17.55], [-1.88, -6.92, 17.82], [-1.88, -4.39, 18.65], [-1.88, -1.49, 18.68], [-3.75, -6.37, 19.35], [-1.88, -6.0, 19.53], [-1.88, -0.68, 20.34], [-3.75, -0.31, 20.52], [-1.88, -5.19, 21.19], [-1.88, -2.29, 21.22], [-3.76, -7.13, 22.03], [-1.88, -3.7, 22.29], [-1.89, -7.07, 22.57], [-3.75, -3.58, 22.87], [-3.78, -1.03, 23.76], [-1.92, -5.58, 23.72], [-1.87, -2.96, 24.48], [-3.79, -2.58, 24.69], [-1.92, -4.65, 25.2], [-3.8, -4.24, 25.52], [-3.77, -1.66, 26.37], [-2.07, -5.72, 26.61], [-3.6, -0.13, 27.45], [-1.75, -0.84, 27.89], [-7.51, -9.66, 6.72], [-1.88, -9.73, 7.44], [-1.88, -11.27, 8.33], [-1.88, -8.4, 8.6], [-7.51, -13.1, 9.27], [-1.88, -12.7, 9.49], [-7.51, -14.71, 10.17], [-1.88, -14.39, 10.37], [-1.88, -11.83, 11.07], [-1.88, -8.93, 11.12], [-0.0, -13.79, 11.96], [-1.88, -10.35, 12.21], [-1.88, -13.7, 12.51], [-0.0, -10.26, 12.78], [0.0, -7.73, 13.6], [-1.88, -12.21, 13.63], [-1.88, -9.71, 14.31], [-7.51, -9.34, 14.48], [-1.88, -11.4, 15.29], [0.0, -11.04, 15.47], [0.0, -8.53, 16.14], [-1.88, -13.01, 16.17], [-1.88, -10.48, 17.0], [-1.88, -14.43, 17.27], [-7.51, -10.36, 17.55], [0.0, -14.31, 17.82], [0.0, -11.77, 18.65], [0.0, -8.87, 18.68], [-1.88, -13.75, 19.35], [-7.51, -13.38, 19.53], [-0.0, -8.06, 20.34], [-1.88, -7.7, 20.52], [0.0, -12.57, 21.19], [0.0, -9.67, 21.22], [-1.88, -14.54, 22.06], [-0.01, -11.07, 22.33], [-7.51, -14.45, 22.59], [-1.9, -10.99, 22.89], [-1.94, -8.45, 23.7], [-0.03, -12.99, 23.77], [-0.0, -10.34, 24.35], [-1.8, -9.97, 24.72], [-0.03, -12.22, 25.37], [-1.73, -11.62, 25.62], [-1.74, -8.9, 26.27], [-0.04, -13.64, 26.64], [-1.94, -7.42, 27.31], [-0.09, -7.25, 27.79], [-5.63, -2.27, 6.72], [-7.51, -2.35, 7.44], [-7.51, -3.89, 8.33], [-0.0, -1.01, 8.6], [-5.63, -5.72, 9.27], [-0.0, -5.31, 9.49], [-5.63, -7.33, 10.17], [-7.51, -7.01, 10.37], [-0.0, -4.44, 11.07], [-0.0, -1.55, 11.12], [-5.63, -6.41, 11.96], [-7.51, -2.96, 12.21], [-0.0, -6.31, 12.51], [-5.63, -2.88, 12.78], [-5.63, -0.34, 13.6], [-0.0, -4.83, 13.63], [-0.0, -2.32, 14.31], [-5.63, -1.95, 14.48], [-0.0, -4.02, 15.29], [-5.63, -3.65, 15.47], [-5.63, -1.15, 16.14], [-0.0, -5.63, 16.17], [-0.0, -3.09, 17.0], [-0.0, -7.04, 17.27], [-5.63, -2.98, 17.55], [-5.63, -6.92, 17.82], [-5.63, -4.39, 18.65], [-5.63, -1.49, 18.68], [0.0, -6.37, 19.35], [-5.63, -6.0, 19.53], [-5.63, -0.68, 20.34], [0.0, -0.31, 20.52], [-5.63, -5.19, 21.19], [-5.63, -2.29, 21.22], [-0.0, -7.16, 22.08], [-5.62, -3.71, 22.3], [-5.62, -7.12, 22.59], [-0.01, -3.62, 22.87], [-7.5, -1.07, 23.73], [-5.62, -5.67, 23.78], [-5.64, -3.06, 24.43], [-7.48, -2.69, 24.62], [-5.63, -4.79, 25.3], [-0.02, -4.38, 25.5], [-7.23, -1.88, 26.29], [-5.53, -5.8, 26.88], [-7.43, -0.56, 27.49], [-5.44, -0.06, 27.9], [-3.75, -9.66, 6.72], [-5.63, -9.73, 7.44], [-5.63, -11.27, 8.33], [-5.64, -8.4, 8.6], [-3.75, -13.1, 9.27], [-5.63, -12.7, 9.49], [-3.75, -14.71, 10.17], [-5.63, -14.39, 10.37], [-5.63, -11.83, 11.07], [-5.63, -8.93, 11.12], [-3.76, -13.79, 11.96], [-5.63, -10.35, 12.21], [-5.63, -13.7, 12.51], [-3.76, -10.26, 12.78], [-3.75, -7.73, 13.6], [-5.63, -12.21, 13.63], [-5.63, -9.71, 14.31], [-3.75, -9.34, 14.48], [-5.63, -11.4, 15.29], [-3.75, -11.04, 15.47], [-3.75, -8.53, 16.14], [-5.63, -13.01, 16.17], [-5.63, -10.48, 17.0], [-5.63, -14.43, 17.27], [-3.75, -10.36, 17.55], [-3.75, -14.31, 17.82], [-3.75, -11.77, 18.65], [-3.75, -8.87, 18.68], [-5.63, -13.75, 19.35], [-3.75, -13.38, 19.53], [-3.75, -8.06, 20.34], [-5.63, -7.7, 20.52], [-3.75, -12.57, 21.19], [-3.75, -9.67, 21.22], [-5.63, -14.52, 22.06], [-3.75, -11.09, 22.31], [-3.75, -14.43, 22.59], [-5.61, -11.05, 22.92], [-5.55, -8.54, 23.67], [-3.68, -12.95, 23.75], [-3.75, -10.44, 24.63], [-5.67, -10.1, 24.7], [-3.42, -12.1, 25.27], [-5.86, -11.64, 25.73], [-5.84, -8.95, 26.21], [-3.6, -13.35, 26.48], [-5.68, -7.75, 27.5], [-3.77, -7.93, 27.81], [-2.6, -2.19, 53.76], [-6.36, -2.2, 53.2], [-4.48, -4.04, 50.79], [-4.48, -0.35, 50.79], [-2.6, -2.19, 51.13], [-6.36, -2.19, 48.16], [-2.61, -2.19, 47.56], [-6.36, -2.19, 44.66], [-2.61, -2.19, 44.06], [-4.49, -0.35, 41.56], [-4.49, -4.04, 41.56], [-6.36, -2.19, 41.56], [-2.61, -2.19, 39.05], [-6.36, -2.19, 38.45], [-2.61, -2.19, 35.55], [-6.36, -2.19, 34.95], [-4.54, -3.98, 32.42], [-4.52, -0.33, 32.38], [-2.64, -2.2, 32.94], [-6.46, -2.12, 29.99], [-3.9, -3.83, 28.04], [-2.6, -9.58, 53.76], [-6.36, -9.58, 53.2], [-4.48, -11.43, 50.79], [-4.48, -7.73, 50.79], [-2.6, -9.57, 51.13], [-6.36, -9.58, 48.16], [-2.61, -9.58, 47.56], [-6.36, -9.58, 44.66], [-2.61, -9.58, 44.06], [-4.49, -7.73, 41.56], [-4.49, -11.42, 41.56], [-6.36, -9.58, 41.56], [-2.61, -9.58, 39.05], [-6.36, -9.58, 38.45], [-2.61, -9.58, 35.55], [-6.36, -9.58, 34.95], [-4.51, -11.47, 32.57], [-4.47, -7.62, 32.52], [-2.58, -9.62, 32.34], [-6.26, -9.33, 29.96], [-2.67, -9.71, 29.7], [-6.36, -5.88, 53.76], [-2.6, -5.89, 53.2], [-0.73, -7.74, 50.79], [-0.72, -4.04, 50.79], [-6.35, -5.88, 51.13], [-2.61, -5.88, 48.16], [-6.36, -5.88, 47.56], [-2.61, -5.88, 44.66], [-6.36, -5.88, 44.06], [-0.73, -4.04, 41.56], [-0.73, -7.73, 41.56], [-2.61, -5.88, 41.56], [-6.36, -5.88, 39.05], [-2.61, -5.88, 38.45], [-6.36, -5.88, 35.55], [-2.61, -5.88, 34.95], [-0.62, -7.7, 32.53], [-0.76, -4.03, 32.52], [-6.32, -5.84, 32.98], [-2.41, -6.06, 30.13], [-0.07, -4.59, 28.08], [-6.36, -13.27, 53.76], [-2.6, -13.27, 53.2], [-0.73, -0.35, 50.79], [-0.72, -11.42, 50.79], [-6.35, -13.26, 51.13], [-2.61, -13.27, 48.16], [-6.36, -13.27, 47.56], [-2.61, -13.27, 44.66], [-6.36, -13.27, 44.06], [-0.73, -11.42, 41.56], [-0.73, -0.35, 41.56], [-2.61, -13.27, 41.56], [-6.36, -13.27, 39.05], [-2.61, -13.27, 38.45], [-6.36, -13.27, 35.55], [-2.61, -13.27, 34.95], [-0.82, -0.38, 32.36], [-0.67, -11.53, 32.39], [-6.39, -13.28, 32.91], [-2.75, -13.2, 29.91], [-5.81, -12.23, 28.2]], "relaxed_positions_A": [[-1.88, -2.27, 6.72], [-3.75, -2.35, 7.44], [-3.75, -3.89, 8.33], [-3.76, -1.01, 8.6], [-1.88, -5.72, 9.27], [-3.76, -5.31, 9.49], [-1.88, -7.33, 10.17], [-3.75, -7.01, 10.37], [-3.76, -4.44, 11.07], [-3.76, -1.55, 11.12], [-1.88, -6.41, 11.96], [-3.75, -2.96, 12.21], [-3.76, -6.31, 12.51], [-1.88, -2.88, 12.78], [-1.88, -0.34, 13.6], [-3.75, -4.83, 13.63], [-3.75, -2.32, 14.31], [-1.88, -1.95, 14.48], [-3.75, -4.02, 15.29], [-1.88, -3.65, 15.47], [-1.88, -1.15, 16.14], [-3.75, -5.63, 16.17], [-3.75, -3.09, 17.0], [-3.75, -7.04, 17.27], [-1.88, -2.98, 17.55], [-1.88, -6.92, 17.82], [-1.88, -4.39, 18.65], [-1.88, -1.49, 18.68], [-3.75, -6.37, 19.35], [-1.88, -6.0, 19.53], [-1.88, -0.68, 20.34], [-3.75, -0.31, 20.52], [-1.88, -5.19, 21.19], [-1.88, -2.29, 21.22], [-3.75, -7.11, 21.99], [-1.88, -3.7, 22.31], [-1.89, -7.04, 22.57], [-3.74, -3.58, 22.86], [-3.76, -1.04, 23.7], [-1.91, -5.56, 23.72], [-1.86, -2.96, 24.46], [-3.78, -2.55, 24.72], [-1.89, -4.64, 25.22], [-3.77, -4.2, 25.54], [-3.75, -1.6, 26.33], [-2.05, -5.67, 26.64], [-3.64, -0.06, 27.44], [-1.8, -0.94, 27.94], [-7.51, -9.66, 6.72], [-1.88, -9.73, 7.44], [-1.88, -11.27, 8.33], [-1.88, -8.4, 8.6], [-7.51, -13.1, 9.27], [-1.88, -12.7, 9.49], [-7.51, -14.71, 10.17], [-1.88, -14.39, 10.37], [-1.88, -11.83, 11.07], [-1.88, -8.93, 11.12], [-0.0, -13.79, 11.96], [-1.88, -10.35, 12.21], [-1.88, -13.7, 12.51], [-0.0, -10.26, 12.78], [0.0, -7.73, 13.6], [-1.88, -12.21, 13.63], [-1.88, -9.71, 14.31], [-7.51, -9.34, 14.48], [-1.88, -11.4, 15.29], [0.0, -11.04, 15.47], [0.0, -8.53, 16.14], [-1.88, -13.01, 16.17], [-1.88, -10.48, 17.0], [-1.88, -14.43, 17.27], [-7.51, -10.36, 17.55], [0.0, -14.31, 17.82], [0.0, -11.77, 18.65], [0.0, -8.87, 18.68], [-1.88, -13.75, 19.35], [-7.51, -13.38, 19.53], [0.0, -8.06, 20.34], [-1.88, -7.7, 20.52], [0.0, -12.57, 21.19], [0.0, -9.67, 21.22], [-1.88, -14.55, 22.04], [-0.02, -11.05, 22.35], [-7.51, -14.43, 22.59], [-1.92, -10.98, 22.88], [-2.03, -8.41, 23.71], [-0.05, -12.98, 23.78], [-0.01, -10.13, 24.19], [-1.75, -9.92, 24.73], [-0.07, -12.41, 25.47], [-1.66, -11.61, 25.56], [-1.75, -8.93, 26.28], [-0.09, -13.69, 26.74], [-1.94, -7.41, 27.29], [-0.1, -7.27, 27.77], [-5.63, -2.27, 6.72], [-7.51, -2.35, 7.44], [-7.51, -3.89, 8.33], [-0.0, -1.01, 8.6], [-5.63, -5.72, 9.27], [-0.0, -5.31, 9.49], [-5.63, -7.33, 10.17], [-7.51, -7.01, 10.37], [-0.0, -4.44, 11.07], [-0.0, -1.55, 11.12], [-5.63, -6.41, 11.96], [-7.51, -2.96, 12.21], [-0.0, -6.31, 12.51], [-5.63, -2.88, 12.78], [-5.63, -0.34, 13.6], [0.0, -4.83, 13.63], [0.0, -2.32, 14.31], [-5.63, -1.95, 14.48], [0.0, -4.02, 15.29], [-5.63, -3.65, 15.47], [-5.63, -1.15, 16.14], [0.0, -5.63, 16.17], [0.0, -3.09, 17.0], [0.0, -7.04, 17.27], [-5.63, -2.98, 17.55], [-5.63, -6.92, 17.82], [-5.63, -4.39, 18.65], [-5.63, -1.49, 18.68], [0.0, -6.37, 19.35], [-5.63, -6.0, 19.53], [-5.63, -0.68, 20.34], [0.0, -0.31, 20.52], [-5.63, -5.19, 21.19], [-5.63, -2.29, 21.22], [-0.0, -7.18, 22.09], [-5.61, -3.7, 22.32], [-5.61, -7.1, 22.6], [0.0, -3.6, 22.87], [-7.49, -1.06, 23.72], [-5.59, -5.64, 23.78], [-5.62, -3.03, 24.41], [-7.46, -2.68, 24.64], [-5.6, -4.77, 25.33], [0.01, -4.37, 25.5], [-7.25, -1.89, 26.3], [-5.51, -5.82, 26.85], [-7.51, -0.65, 27.58], [-5.42, -0.02, 27.89], [-3.75, -9.66, 6.72], [-5.63, -9.73, 7.44], [-5.63, -11.27, 8.33], [-5.64, -8.4, 8.6], [-3.75, -13.1, 9.27], [-5.63, -12.7, 9.49], [-3.75, -14.71, 10.17], [-5.63, -14.39, 10.37], [-5.63, -11.83, 11.07], [-5.63, -8.93, 11.12], [-3.76, -13.79, 11.96], [-5.63, -10.35, 12.21], [-5.63, -13.7, 12.51], [-3.76, -10.26, 12.78], [-3.75, -7.73, 13.6], [-5.63, -12.21, 13.63], [-5.63, -9.71, 14.31], [-3.75, -9.34, 14.48], [-5.63, -11.4, 15.29], [-3.75, -11.04, 15.47], [-3.75, -8.53, 16.14], [-5.63, -13.01, 16.17], [-5.63, -10.48, 17.0], [-5.63, -14.43, 17.27], [-3.75, -10.36, 17.55], [-3.75, -14.31, 17.82], [-3.75, -11.77, 18.65], [-3.75, -8.87, 18.68], [-5.63, -13.75, 19.35], [-3.75, -13.38, 19.53], [-3.75, -8.06, 20.34], [-5.63, -7.7, 20.52], [-3.75, -12.57, 21.19], [-3.75, -9.67, 21.22], [-5.63, -14.52, 22.05], [-3.77, -11.08, 22.33], [-3.75, -14.42, 22.57], [-5.62, -11.07, 22.92], [-5.48, -8.51, 23.66], [-3.65, -12.96, 23.74], [-3.77, -10.47, 24.61], [-5.73, -10.1, 24.71], [-3.33, -12.1, 25.24], [-6.03, -11.61, 25.73], [-5.84, -8.96, 26.18], [-3.67, -13.25, 26.48], [-5.65, -7.75, 27.47], [-3.77, -7.96, 27.78], [-2.61, -2.17, 53.77], [-6.36, -2.18, 53.21], [-4.49, -4.02, 50.79], [-4.48, -0.33, 50.79], [-2.6, -2.17, 51.13], [-6.37, -2.17, 48.17], [-2.61, -2.17, 47.57], [-6.37, -2.17, 44.67], [-2.61, -2.17, 44.07], [-4.49, -0.33, 41.56], [-4.49, -4.02, 41.56], [-6.37, -2.17, 41.56], [-2.61, -2.17, 39.05], [-6.37, -2.17, 38.45], [-2.61, -2.17, 35.55], [-6.37, -2.17, 34.95], [-4.52, -3.97, 32.47], [-4.55, -0.33, 32.43], [-2.64, -2.19, 32.93], [-6.46, -2.07, 29.98], [-3.74, -3.68, 28.09], [-2.61, -9.56, 53.77], [-6.36, -9.56, 53.21], [-4.49, -11.41, 50.79], [-4.48, -7.71, 50.79], [-2.6, -9.55, 51.13], [-6.37, -9.56, 48.17], [-2.61, -9.56, 47.57], [-6.37, -9.56, 44.67], [-2.61, -9.56, 44.07], [-4.49, -7.71, 41.56], [-4.49, -11.4, 41.56], [-6.37, -9.56, 41.56], [-2.61, -9.56, 39.05], [-6.37, -9.56, 38.45], [-2.61, -9.56, 35.55], [-6.37, -9.56, 34.95], [-4.53, -11.45, 32.57], [-4.48, -7.61, 32.53], [-2.58, -9.62, 32.31], [-6.23, -9.24, 29.94], [-2.64, -9.7, 29.72], [-6.36, -5.86, 53.77], [-2.61, -5.87, 53.21], [-0.73, -7.72, 50.79], [-0.73, -4.02, 50.79], [-6.36, -5.86, 51.13], [-2.61, -5.87, 48.17], [-6.37, -5.87, 47.57], [-2.61, -5.87, 44.67], [-6.37, -5.87, 44.07], [-0.74, -4.02, 41.56], [-0.74, -7.71, 41.56], [-2.61, -5.87, 41.56], [-6.37, -5.87, 39.05], [-2.61, -5.87, 38.45], [-6.37, -5.87, 35.55], [-2.61, -5.87, 34.95], [-0.62, -7.68, 32.55], [-0.75, -4.01, 32.55], [-6.33, -5.82, 32.97], [-2.44, -6.1, 30.09], [0.02, -4.66, 28.15], [-6.36, -13.25, 53.77], [-2.61, -13.25, 53.21], [-0.73, -0.33, 50.79], [-0.73, -11.4, 50.79], [-6.36, -13.25, 51.13], [-2.61, -13.25, 48.17], [-6.37, -13.25, 47.57], [-2.61, -13.25, 44.67], [-6.37, -13.25, 44.07], [-0.74, -11.4, 41.56], [-0.74, -0.33, 41.56], [-2.61, -13.25, 41.56], [-6.37, -13.25, 39.05], [-2.61, -13.25, 38.45], [-6.37, -13.25, 35.55], [-2.61, -13.25, 34.95], [-0.84, -0.36, 32.39], [-0.69, -11.51, 32.44], [-6.39, -13.26, 32.91], [-2.77, -13.24, 29.89], [-5.83, -12.16, 28.21]], "largest_force_eV_per_A": 0.04}, "notes_on_the_results": {"warnings": ["AlNbO₄'s bare levels, and so the dipole, are those of its partly filled plane, and may be far from a real surface's. So may the line-up, where the crystals hardly bond.", "The slab of Ba₄Sb₂O carries a field, by which its levels are put 0.22 eV higher at the interface than in its middle. The values are less sure for that.", "The joined cell has rearranged, moving an atom of Ba in Ba₄Sb₂O by 2.3 Å, and another search could end elsewhere.", "The crystals have begun to react or mix, and the values include that. These atoms have lost at least half of their shortest bonds to their own crystal, and are bonded to the other: 3 Ba of Ba₄Sb₂O (from O to O)."]}, "run_times": ["structure search with the learned potential PET-MAD and D3 (276 atoms): 1,028 s on 16 vCPUs (AMD EPYC).", "r²SCAN+rVV10 potentials and edges of a bulk crystal in our DFT code, 2 runs (7 to 12 atoms): 6 to 7 s each on 16 vCPUs (AMD EPYC).", "HSE06 band edges of a bulk crystal in our DFT code, 2 runs (7 to 12 atoms): 7 to 10 s each on 16 vCPUs (AMD EPYC).", "r²SCAN+rVV10 relaxation of a slab in our DFT code, 3 runs (84 to 276 atoms): 186 to 1,645 s each on 16 vCPUs (Intel Xeon).", "r²SCAN+rVV10 single point of a slab in our DFT code (276 atoms): 298 s on 60 vCPUs (Intel Xeon).", "r²SCAN+rVV10 single point of a slab in our DFT code, 2 runs (84 to 192 atoms): 192 to 283 s each on 16 vCPUs (Intel Xeon)."]}